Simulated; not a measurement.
{"formula": "BaNbF7", "space_group": "P2_1/m", "property": "infrared spectrum", "method": {"name": "r²SCAN, from the harmonic vibrations at Γ and the Born charges", "program": "dft", "known_error": "In our tests of r²SCAN on 200 measured infrared and Raman lines of 41 crystals, half of the frequencies were within 1.6% and nine in ten within 7%, soft ones worst, but no intensity was compared with a measurement."}, "notes": ["By symmetry, the optical modes are 16Ag + 11Bg, seen in Raman spectra alone; and 10Au + 14Bu, seen in infrared spectra alone.", "Only a few kinds of bond are examined in naming a mode's motion, so it may also stretch others.", "The lines are at their harmonic, transverse frequencies. Stability away from Γ wasn't calculated. Intensities are areas, averaged over directions and for a mole of the formula as it's written. A relative one has the largest as 100, and is null where symmetry forbids the line. Brackets give the direction of the field that is absorbed. Only the main shares of the kinetic energy are given.", "The remaining notes are on the crystal's structure and ground state.", "The gap of a halide in r²SCAN is typically 25 to 35% too narrow, by our tests."], "caution": "Some of these results are doubtful; see the notes after them.", "structure": {"cell": {"a": 4.989, "b": 7.508, "c": 7.003, "beta": 94.12}, "sites": [["Ba", "2e", 0.0343, 0.25, 0.313], ["Nb", "2e", 0.4566, 0.25, 0.7832], ["F", "2e", 0.1582, 0.25, 0.9426], ["F", "2e", 0.5787, 0.25, 0.5182], ["F", "2e", 0.6254, 0.25, 0.0447], ["F", "4f", 0.1967, 0.0797, 0.6466], ["F", "4f", 0.3336, 0.5364, 0.2112]], "relaxed_in": "r²SCAN", "starting_structure": "a guess, made by putting other elements into a known structure and scaling its cell"}, "values": {"infrared_active_lines": 24, "strongest_line_cm-1": 509, "its_intensity_km_per_mol": 716, "total_intensity_km_per_mol": 2958, "highest_polar_longitudinal_frequency_cm-1": 671, "lines": [{"frequency_cm-1": 33, "symmetry": "Bg", "relative_intensity": null, "raman_active": true, "kinetic_energy": "F 88%", "motion": "turns NbF₇ groups"}, {"frequency_cm-1": 55, "symmetry": "Ag", "relative_intensity": null, "raman_active": true, "kinetic_energy": "Ba 42%, F 32%, Nb 25%", "motion": "shifts NbF₇ groups"}, {"frequency_cm-1": 72, "symmetry": "Ag", "relative_intensity": null, "raman_active": true, "kinetic_energy": "Ba 59%, F 35%"}, {"frequency_cm-1": 72, "symmetry": "Au (∥ b)", "relative_intensity": 4, "raman_active": false, "kinetic_energy": "F 87%", "motion": "turns NbF₇ groups"}, {"frequency_cm-1": 74, "symmetry": "Bu (⊥ b)", "relative_intensity": 4, "raman_active": false, "kinetic_energy": "F 76%, Ba 20%", "motion": "turns NbF₇ groups"}, {"frequency_cm-1": 76, "symmetry": "Bg", "relative_intensity": null, "raman_active": true, "kinetic_energy": "F 47%, Ba 39%"}, {"frequency_cm-1": 80, "symmetry": "Ag", "relative_intensity": null, "raman_active": true, "kinetic_energy": "F 60%, Nb 34%", "motion": "shifts NbF₇ groups"}, {"frequency_cm-1": 81, "symmetry": "Au (∥ b)", "relative_intensity": 6, "raman_active": false, "kinetic_energy": "F 77%, Ba 21%"}, {"frequency_cm-1": 88, "symmetry": "Ag", "relative_intensity": null, "raman_active": true, "kinetic_energy": "Ba 49%, F 47%"}, {"frequency_cm-1": 98, "symmetry": "Bg", "relative_intensity": null, "raman_active": true, "kinetic_energy": "F 85%"}, {"frequency_cm-1": 101, "symmetry": "Bu (⊥ b)", "relative_intensity": 16, "raman_active": false, "kinetic_energy": "Ba 53%, F 39%"}, {"frequency_cm-1": 111, "symmetry": "Bg", "relative_intensity": null, "raman_active": true, "kinetic_energy": "F 73%, Ba 24%"}, {"frequency_cm-1": 113, "symmetry": "Au (∥ b)", "relative_intensity": 0, "raman_active": false, "kinetic_energy": "F 100%", "motion": "turns NbF₇ groups"}, {"frequency_cm-1": 114, "symmetry": "Ag", "relative_intensity": null, "raman_active": true, "kinetic_energy": "F 96%", "motion": "bends NbF₇ groups"}, {"frequency_cm-1": 129, "symmetry": "Bg", "relative_intensity": null, "raman_active": true, "kinetic_energy": "F 62%, Ba 23%"}, {"frequency_cm-1": 141, "symmetry": "Bu (⊥ b)", "relative_intensity": 4, "raman_active": false, "kinetic_energy": "F 88%", "motion": "bends NbF₇ groups"}, {"frequency_cm-1": 143, "symmetry": "Au (∥ b)", "relative_intensity": 7, "raman_active": false, "kinetic_energy": "F 62%, Ba 29%"}, {"frequency_cm-1": 148, "symmetry": "Bu (⊥ b)", "relative_intensity": 16, "raman_active": false, "kinetic_energy": "F 52%, Ba 40%"}, {"frequency_cm-1": 150, "symmetry": "Ag", "relative_intensity": null, "raman_active": true, "kinetic_energy": "F 51%, Ba 41%"}, {"frequency_cm-1": 241, "symmetry": "Bg", "relative_intensity": null, "raman_active": true, "kinetic_energy": "F 100%", "motion": "bends NbF₇ groups"}, {"frequency_cm-1": 259, "symmetry": "Au (∥ b)", "relative_intensity": 0, "raman_active": false, "kinetic_energy": "F 100%", "motion": "bends NbF₇ groups"}, {"frequency_cm-1": 276, "symmetry": "Ag", "relative_intensity": null, "raman_active": true, "kinetic_energy": "F 95%", "motion": "bends NbF₇ groups"}, {"frequency_cm-1": 278, "symmetry": "Bg", "relative_intensity": null, "raman_active": true, "kinetic_energy": "F 99%", "motion": "bends NbF₇ groups"}, {"frequency_cm-1": 284, "symmetry": "Bu (⊥ b)", "relative_intensity": 8, "raman_active": false, "kinetic_energy": "F 80%, Nb 20%", "motion": "bends NbF₇ groups"}, {"frequency_cm-1": 285, "symmetry": "Au (∥ b)", "relative_intensity": 5, "raman_active": false, "kinetic_energy": "F 80%, Nb 20%", "motion": "bends NbF₇ groups"}, {"frequency_cm-1": 289, "symmetry": "Au (∥ b)", "relative_intensity": 9, "raman_active": false, "kinetic_energy": "F 86%", "motion": "bends NbF₇ groups"}, {"frequency_cm-1": 298, "symmetry": "Ag", "relative_intensity": null, "raman_active": true, "kinetic_energy": "F 74%, Nb 26%", "motion": "bends NbF₇ groups"}, {"frequency_cm-1": 304, "symmetry": "Bu (⊥ b)", "relative_intensity": 5, "raman_active": false, "kinetic_energy": "F 84%, Nb 16%", "motion": "bends NbF₇ groups"}, {"frequency_cm-1": 305, "symmetry": "Ag", "relative_intensity": null, "raman_active": true, "kinetic_energy": "F 95%", "motion": "bends NbF₇ groups"}, {"frequency_cm-1": 315, "symmetry": "Bu (⊥ b)", "relative_intensity": 5, "raman_active": false, "kinetic_energy": "F 79%, Nb 20%", "motion": "bends NbF₇ groups"}, {"frequency_cm-1": 319, "symmetry": "Bg", "relative_intensity": null, "raman_active": true, "kinetic_energy": "F 78%, Nb 20%", "motion": "bends NbF₇ groups"}, {"frequency_cm-1": 336, "symmetry": "Bu (⊥ b)", "relative_intensity": 12, "raman_active": false, "kinetic_energy": "F 87%", "motion": "bends NbF₇ groups"}, {"frequency_cm-1": 339, "symmetry": "Au (∥ b)", "relative_intensity": 3, "raman_active": false, "kinetic_energy": "F 99%", "motion": "bends NbF₇ groups"}, {"frequency_cm-1": 341, "symmetry": "Ag", "relative_intensity": null, "raman_active": true, "kinetic_energy": "F 76%, Nb 24%", "motion": "bends NbF₇ groups"}, {"frequency_cm-1": 363, "symmetry": "Bg", "relative_intensity": null, "raman_active": true, "kinetic_energy": "F 100%", "motion": "bends NbF₇ groups"}, {"frequency_cm-1": 372, "symmetry": "Ag", "relative_intensity": null, "raman_active": true, "kinetic_energy": "F 99%", "motion": "bends NbF₇ groups"}, {"frequency_cm-1": 373, "symmetry": "Bu (⊥ b)", "relative_intensity": 2, "raman_active": false, "kinetic_energy": "F 98%", "motion": "bends NbF₇ groups"}, {"frequency_cm-1": 416, "symmetry": "Au (∥ b)", "relative_intensity": 14, "raman_active": false, "kinetic_energy": "F 97%", "motion": "stretches Nb–F antisymmetrically"}, {"frequency_cm-1": 425, "symmetry": "Ag", "relative_intensity": null, "raman_active": true, "kinetic_energy": "F 97%", "motion": "stretches Nb–F antisymmetrically"}, {"frequency_cm-1": 427, "symmetry": "Bu (⊥ b)", "relative_intensity": 7, "raman_active": false, "kinetic_energy": "F 99%", "motion": "stretches Nb–F antisymmetrically"}, {"frequency_cm-1": 436, "symmetry": "Bg", "relative_intensity": null, "raman_active": true, "kinetic_energy": "F 98%", "motion": "stretches Nb–F antisymmetrically"}, {"frequency_cm-1": 449, "symmetry": "Ag", "relative_intensity": null, "raman_active": true, "kinetic_energy": "F 99%", "motion": "stretches Nb–F antisymmetrically"}, {"frequency_cm-1": 466, "symmetry": "Bu (⊥ b)", "relative_intensity": 23, "raman_active": false, "kinetic_energy": "F 94%", "motion": "stretches Nb–F antisymmetrically"}, {"frequency_cm-1": 509, "symmetry": "Bu (⊥ b)", "relative_intensity": 100, "raman_active": false, "kinetic_energy": "F 73%, Nb 27%", "motion": "stretches Nb–F antisymmetrically"}, {"frequency_cm-1": 529, "symmetry": "Ag", "relative_intensity": null, "raman_active": true, "kinetic_energy": "F 70%, Nb 30%", "motion": "stretches Nb–F antisymmetrically"}, {"frequency_cm-1": 566, "symmetry": "Ag", "relative_intensity": null, "raman_active": true, "kinetic_energy": "F 75%, Nb 25%", "motion": "stretches Nb–F antisymmetrically"}, {"frequency_cm-1": 577, "symmetry": "Au (∥ b)", "relative_intensity": 85, "raman_active": false, "kinetic_energy": "F 76%, Nb 24%", "motion": "stretches Nb–F antisymmetrically"}, {"frequency_cm-1": 585, "symmetry": "Bu (⊥ b)", "relative_intensity": 73, "raman_active": false, "kinetic_energy": "F 79%, Nb 21%", "motion": "stretches Nb–F antisymmetrically"}, {"frequency_cm-1": 599, "symmetry": "Bg", "relative_intensity": null, "raman_active": true, "kinetic_energy": "F 70%, Nb 29%", "motion": "stretches Nb–F antisymmetrically"}, {"frequency_cm-1": 636, "symmetry": "Bu (⊥ b)", "relative_intensity": 6, "raman_active": false, "kinetic_energy": "F 99%", "motion": "stretches Nb–F symmetrically"}, {"frequency_cm-1": 637, "symmetry": "Ag", "relative_intensity": null, "raman_active": true, "kinetic_energy": "F 100%", "motion": "stretches Nb–F symmetrically"}]}, "ground_state": {"method": "r²SCAN", "program": "dft", "energy_above_hull_meV_per_atom": 8, "magnetic_order": "none"}, "notes_on_the_results": {"notes": ["The second strongest line, at 577 cm⁻¹, is 85% as strong as the strongest, so a small error could make them change places.", "The Born charges, as means over directions and each element's atoms, are 2.91 for Ba, 5.11 for Nb and −1.15 for F. A line's dipole needn't follow from the mean Born charges, since their principal values run from −2.26 to −0.53 for F.", "The remaining notes are on the crystal's structure and ground state.", "The crystal lies 8 meV per atom above another structure of this formula, one built by analogy with a form of BaTaF₇, in space group Pa-3."]}, "run_times": {"this_property": ["r²SCAN DFPT Γ-point phonons, permittivity and Born charges with their ground state (18 atoms, 45 k-points, further k-points of its own for the field's response): 34 s on 16 vCPUs (AMD EPYC)."]}}